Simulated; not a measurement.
{"subject": "a clean grain boundary", "material": "Si (diamond)", "boundary": "Σ3 (331)/(5 5 11)[1-10] asymmetric tilt boundary", "method": "Plane-wave PAW DFT in our DFT code, at 0 K, without vibrations or spin–orbit coupling. The cell is a periodic bicrystal of 404 atoms, with two equivalent boundaries about 21 Å apart. r²SCAN relaxed its atoms (to 0.01 eV/Å, from a shaken start in place of the program's test for saddles) and its third vector, with the other two held at r²SCAN's bulk lattice. The boundary's energy is the bicrystal's excess over the perfect crystal, on the same k-points in the plane. The work of separation is the energy to part one boundary into two faces in the same repeat, so it has no plastic work and no larger reconstruction. The faces are as the cut leaves them, and may keep part of the boundary. r²SCAN relaxed the faces on a coarser mesh, and their energy is on the bicrystal's. The values in HSE06 and PBEsol are single points on r²SCAN's structures, scaled evenly to each method's own bulk volume. The bicrystal's mesh has 3 k-points, a Gaussian smearing of 0.01 eV is extrapolated to none, and the smooth cutoff's middle is 450 eV in r²SCAN, 300 eV in HSE06 and 450 eV in PBEsol. The search for lower electronic states was on for these energies.", "search": "Potentials only proposed the structures. 2,696 trials, many with annealing, varied the grains' slide and the boundary's number of atoms, in one coincidence cell alone. Most ran on Tersoff's and Kumagai's potentials for silicon, scaled to this lattice, and the learned potential PET-MAD ranked the best. The first two searches, which were independent, ended on the same energy. This form came instead from the lowest of those, by doubling its repeat and pairing its threefold atoms. r²SCAN relaxed 2 candidates, and this is the lowest that ended soundly, or the simplest within 0.003 J/m² plus 0.7% of it. The cut is the weakest that the potential found among 150 flat and wavy ones, with the two weakest compared in r²SCAN.", "lab_check": "Our energies of semiconductors' boundaries have no lab check, as we found no usable measurement in Si or Ge.", "our_tests": "These are of samples from all our crystals. Of 62 boundaries searched again, about three times as long and from other seeds, 4 fell by 3 to 5% in energy and no other by over 1%. In 30, grains 1.7 times as thick changed the energy by 1.3% on average (at most 6.5%), and the excess volume by 0.03 Å (10% of its mean). Relaxing 13 again, with no symmetry and the program's own tolerances and test for saddles, left 12 within 0.5%, while one grain of the other transformed. On six, VASP's r²SCAN was within 3% of our DFT code's in the work of separation, and in the energy within 4%, or 0.003 J/m² for a twin of 0.02.", "doubts": ["Its work of separation is an upper bound, as a larger repeat or a further search may find a weaker cut.", "Some of these results are doubtful; see the notes after them."], "geometry": {"disorientation_deg": 60, "lower_grain's_directions": {"x": "[1-10]", "y": "[11-6]"}, "r²SCAN_lattice_constants_A": [5.444, 5.444, 5.444], "in_series": ["the misorientation of the (111) twin, on other planes through [1-10], at 22° (the plane's inclination to (111))"]}, "boundary_energy_J_m2": {"r²SCAN": 0.307, "HSE06": 0.313, "PBEsol": 0.239}, "work_of_separation_J_m2": {"r²SCAN": 2.82, "HSE06": 2.81, "PBEsol": 2.64}, "agreement": "The methods agree on the sign of the boundary's energy, and span 24% of r²SCAN's value. The methods agree on the sign of the work of separation, and span 6% of r²SCAN's value.", "r²SCAN_plain_faces": {"about": "r²SCAN relaxed the perfect crystal's slab, 14 Å thick or more and in its smallest repeat, at the flat cut on this plane that the potential found weakest. Where the grains' planes differ, it's the mean of their two slabs. The work to those faces is the work of that cleaving less the boundary's energy.", "work_of_cleaving_the_perfect_crystal_J_m2": 3.41, "work_of_separation_to_those_faces_J_m2": 3.1}, "r²SCAN_form": {"about": "A bond joins atoms within 2.95 Å. An atom is disturbed if its nearest shells, of twelve or more atoms, lie, as a root mean square, over a tenth of the shortest bond from their places in either grain. A hole's radius is the distance from its middle to the nearest nucleus. Counts are for one boundary.", "excess_volume_A3_per_A2": 0.03, "repeat_in_coincidence_cells": 2, "repeat's_area_A2": 193.8, "the_boundary's_plane_is": "no mirror or glide plane", "disturbed_atoms_per_nm2": 26.8, "net_bonds_missing_per_nm2": -1.5, "bonds_cut_in_separation_per_nm2": 10.3, "shortest_distances_A": {"bicrystal": {"Si–Si": 2.3}, "bulk": {"Si–Si": 2.36}}, "roomiest_hole's_radius_A": {"bicrystal": 2.94, "bulk": 2.36}}, "r²SCAN_sites": {"about": "The 12 most disturbed of the boundary's unlike sites, and then the bulk's.", "columns": ["element", "height_over_the_boundary_A", "in_each_repeat", "bonds", "shortest_bond_A", "mean_bond_A", "voronoi_volume_A3"], "rows": [["Si", 2.94, 1, 4, 2.38, 2.41, 22.3], ["Si", 2.94, 1, 4, 2.38, 2.41, 22.3], ["Si", 1.68, 1, 4, 2.38, 2.38, 21.3], ["Si", 1.6, 1, 4, 2.35, 2.36, 20.1], ["Si", -2.38, 1, 4, 2.3, 2.33, 20.0], ["Si", -2.38, 1, 4, 2.31, 2.34, 20.0], ["Si", -4.64, 1, 4, 2.35, 2.36, 20.5], ["Si", -1.12, 1, 4, 2.33, 2.35, 20.1], ["Si", -1.12, 1, 4, 2.33, 2.35, 20.1], ["Si", -4.63, 1, 4, 2.35, 2.36, 20.5], ["Si", 0.39, 1, 4, 2.35, 2.37, 20.6], ["Si", 0.39, 1, 4, 2.35, 2.37, 20.6], ["Si", "bulk", null, 4, 2.36, 2.36, 20.2]]}, "band_edges_eV": "None are given. The boundary has a row of atoms with five bonds, whose band may cross the Fermi level between the sampled k-points.", "r²SCAN_other_forms": [{"repeat_in_coincidence_cells": 1, "boundary_energy_J_m2": 0.416, "excess_volume_A3_per_A2": 0.04}], "r²SCAN_structure": {"about": "The relaxed bicrystal, in Cartesian Å. One boundary lies at z = 21.05, and the other at about 1.", "cell": [[7.699, 0.0, 0.0], [-1.925, 25.17, 0.0], [0.001, -4.961, 42.106]], "atoms": ["Si 4.81 13.39 0.13", "Si 0.96 13.40 0.13", "Si 2.94 4.96 0.15", "Si 6.68 4.96 0.15", "Si 0.96 15.75 0.23", "Si 4.81 15.74 0.23", "Si 4.81 22.85 0.56", "Si 0.96 22.85 0.56", "Si 6.73 0.04 0.68", "Si 2.90 0.04 0.68", "Si 2.87 9.42 1.09", "Si 6.76 9.42 1.09", "Si -0.96 16.46 1.37", "Si 2.89 16.46 1.37", "Si 0.96 8.05 1.38", "Si 4.81 8.14 1.43", "Si -0.96 18.81 1.46", "Si 2.89 18.80 1.46", "Si 0.96 0.69 1.85", "Si 4.81 0.68 1.87", "Si 4.81 12.51 2.34", "Si 0.96 12.53 2.35", "Si 2.90 4.16 2.37", "Si 6.73 4.16 2.37", "Si 0.96 19.51 2.60", "Si 4.81 19.51 2.60", "Si 2.88 11.20 2.66", "Si 6.75 11.20 2.66", "Si 0.96 21.84 2.69", "Si 4.81 21.84 2.69", "Si 0.96 2.89 2.75", "Si 4.81 2.88 2.77", "Si -0.97 15.61 3.59", "Si 2.89 15.61 3.59", "Si 0.96 7.26 3.61", "Si 4.81 7.27 3.62", "Si -0.96 22.46 3.86", "Si 2.89 22.46 3.87", "Si 4.81 14.28 3.90", "Si 0.96 14.30 3.91", "Si 0.96 -0.41 3.93", "Si 6.74 5.94 3.93", "Si 2.89 5.94 3.93", "Si 4.81 -0.41 3.94", "Si 0.96 18.70 4.84", "Si 4.81 18.70 4.84", "Si 2.89 10.35 4.86", "Si 6.74 10.35 4.86", "Si 0.96 2.21 5.01", "Si 4.81 2.21 5.02", "Si 2.89 0.63 5.15", "Si 6.74 0.63 5.15", "Si -0.96 17.38 5.16", "Si 2.89 17.38 5.16", "Si 0.96 9.03 5.17", "Si 4.81 9.04 5.18", "Si 4.81 13.44 6.10", "Si 0.96 13.44 6.10", "Si -0.96 21.77 6.12", "Si 2.89 21.77 6.12", "Si 2.89 5.18 6.16", "Si 6.74 5.18 6.16", "Si 2.89 12.12 6.42", "Si -0.96 12.12 6.42", "Si 0.96 20.45 6.42", "Si 4.81 20.45 6.42", "Si 0.96 3.92 6.56", "Si 4.81 3.92 6.57", "Si 2.89 -0.22 7.34", "Si 6.74 -0.22 7.34", "Si -0.96 16.52 7.35", "Si 2.89 16.52 7.35", "Si 0.96 8.22 7.39", "Si 4.81 8.22 7.39", "Si 2.89 23.61 7.63", "Si -0.96 23.61 7.63", "Si 4.81 15.20 7.66", "Si 0.96 15.21 7.66", "Si 2.89 6.92 7.73", "Si 6.74 6.92 7.73", "Si 0.96 19.60 8.60", "Si 4.81 19.60 8.61", "Si 2.89 11.28 8.62", "Si 6.74 11.28 8.62", "Si 0.96 2.89 8.67", "Si 4.81 2.89 8.67", "Si 2.89 18.29 8.92", "Si -0.96 18.28 8.92", "Si 2.89 1.55 8.92", "Si 6.74 1.55 8.92", "Si 0.96 9.97 8.94", "Si 4.81 9.97 8.94", "Si 2.89 22.74 9.83", "Si -0.96 22.74 9.83", "Si 0.96 14.35 9.86", "Si 4.81 14.35 9.86", "Si 2.89 5.97 9.89", "Si 6.74 5.97 9.89", "Si 0.96 21.40 10.13", "Si 4.81 21.40 10.13", "Si -0.96 13.04 10.18", "Si 2.89 13.04 10.18", "Si 0.96 4.65 10.23", "Si 4.81 4.65 10.23", "Si 2.89 17.42 11.11", "Si -0.96 17.42 11.11", "Si 0.96 9.07 11.11", "Si 4.81 9.07 11.12", "Si 6.74 0.67 11.12", "Si 2.89 0.67 11.12", "Si 0.96 -0.67 11.42", "Si 4.81 -0.67 11.42", "Si 0.96 16.11 11.42", "Si 4.81 16.10 11.42", "Si 6.74 7.75 11.43", "Si 2.89 7.75 11.43", "Si 0.96 20.52 12.31", "Si 4.81 20.52 12.31", "Si 2.89 12.13 12.36", "Si -0.96 12.13 12.36", "Si 0.96 3.77 12.41", "Si 4.81 3.77 12.41", "Si -0.96 19.20 12.65", "Si 2.89 19.20 12.65", "Si 0.96 10.82 12.68", "Si 4.81 10.82 12.68", "Si 6.74 2.43 12.71", "Si 2.89 2.43 12.71", "Si 0.96 15.20 13.59", "Si 4.81 15.20 13.60", "Si 0.96 -1.55 13.61", "Si 4.81 -1.55 13.61", "Si 6.74 6.89 13.62", "Si 2.89 6.89 13.62", "Si 0.96 22.28 13.87", "Si 4.81 22.28 13.87", "Si -0.96 13.89 13.92", "Si 2.89 13.89 13.92", "Si 0.96 5.57 13.93", "Si 4.81 5.57 13.93", "Si -0.96 18.25 14.81", "Si 2.89 18.25 14.81", "Si 4.81 9.97 14.87", "Si 0.96 9.97 14.88", "Si 6.74 1.56 14.91", "Si 2.89 1.56 14.91", "Si 0.96 16.95 15.14", "Si 4.81 16.95 15.15", "Si 6.74 8.65 15.19", "Si 2.89 8.65 15.19", "Si 0.96 0.22 15.19", "Si 4.81 0.22 15.19", "Si 0.96 21.25 15.97", "Si 4.81 21.25 15.98", "Si 0.96 4.72 16.12", "Si 4.81 4.72 16.12", "Si -0.96 13.05 16.12", "Si 2.89 13.05 16.12", "Si -0.96 19.99 16.38", "Si 2.89 19.99 16.38", "Si 2.89 3.40 16.42", "Si 6.74 3.40 16.42", "Si 4.81 11.73 16.44", "Si 0.96 11.73 16.44", "Si 0.96 16.13 17.35", "Si 4.81 16.14 17.37", "Si 6.74 7.79 17.38", "Si 2.89 7.79 17.38", "Si 0.96 -0.63 17.39", "Si 4.81 -0.63 17.39", "Si 0.96 22.96 17.51", "Si 4.81 22.96 17.53", "Si -0.96 14.82 17.68", "Si 2.89 14.82 17.68", "Si 0.96 6.47 17.70", "Si 4.81 6.47 17.70", "Si 2.89 0.41 18.60", "Si -0.96 19.23 18.61", "Si 2.89 19.23 18.61", "Si 6.74 0.41 18.61", "Si 4.81 10.87 18.63", "Si 0.96 10.89 18.64", "Si 2.89 2.72 18.67", "Si 6.74 2.71 18.68", "Si 0.96 17.90 18.92", "Si 4.81 17.91 18.93", "Si 2.88 9.56 18.95", "Si 6.74 9.56 18.95", "Si 0.96 22.30 19.76", "Si 4.81 22.28 19.78", "Si 4.81 3.33 19.85", "Si 0.96 3.33 19.85", "Si -0.97 13.97 19.88", "Si 2.90 13.97 19.88", "Si 0.96 5.66 19.93", "Si 4.81 5.66 19.93", "Si -0.95 21.01 20.17", "Si 2.88 21.01 20.17", "Si 4.81 12.64 20.19", "Si 0.96 12.66 20.20", "Si 2.89 -0.68 20.67", "Si 6.74 -0.69 20.69", "Si 2.89 6.37 21.08", "Si 6.74 6.37 21.08", "Si 0.96 17.03 21.10", "Si 4.81 17.13 21.15", "Si 2.89 8.71 21.17", "Si 6.74 8.71 21.17", "Si -0.98 15.75 21.44", "Si 2.91 15.75 21.44", "Si 4.80 -0.04 21.85", "Si 0.97 -0.04 21.86", "Si 4.81 2.32 21.98", "Si 0.96 2.32 21.98", "Si 0.96 9.43 22.31", "Si 4.81 9.42 22.31", "Si -0.91 20.21 22.39", "Si 2.83 20.21 22.39", "Si 4.81 11.77 22.40", "Si 0.96 11.78 22.41", "Si 0.96 18.79 22.65", "Si 4.81 18.93 22.73", "Si 6.74 3.05 23.12", "Si 2.89 3.06 23.12", "Si 2.89 5.42 23.23", "Si 6.74 5.42 23.23", "Si -0.96 12.50 23.55", "Si 2.89 12.50 23.55", "Si -0.97 14.85 23.64", "Si 2.89 14.85 23.64", "Si 2.20 21.86 23.99", "Si -0.27 21.86 23.99", "Si 4.76 -1.01 24.00", "Si 1.02 -1.01 24.01", "Si 0.96 6.15 24.38", "Si 4.81 6.15 24.38", "Si 0.96 8.51 24.48", "Si 4.81 8.51 24.48", "Si 0.96 15.57 24.79", "Si 4.81 15.59 24.79", "Si 0.96 17.92 24.87", "Si 4.81 17.95 24.90", "Si 6.74 -0.31 25.13", "Si 2.89 -0.18 25.19", "Si 6.74 2.08 25.27", "Si 2.89 2.17 25.30", "Si 2.89 9.24 25.62", "Si 6.74 9.24 25.62", "Si -0.96 11.60 25.72", "Si 2.89 11.60 25.72", "Si 2.87 18.65 26.04", "Si -0.95 18.65 26.04", "Si 2.82 21.00 26.13", "Si -0.89 21.00 26.13", "Si 0.94 2.87 26.43", "Si 4.83 2.87 26.43", "Si 0.95 5.24 26.55", "Si 4.82 5.23 26.55", "Si 4.81 12.33 26.87", "Si 0.96 12.33 26.87", "Si 0.96 14.68 26.97", "Si 4.81 14.69 26.97", "Si 4.81 21.74 27.19", "Si 6.73 -1.09 27.36", "Si 0.96 21.73 27.37", "Si 2.89 -1.08 27.37", "Si 2.89 5.97 27.69", "Si 6.74 5.99 27.69", "Si 2.89 8.33 27.80", "Si 6.74 8.34 27.80", "Si 2.89 15.41 28.11", "Si -0.96 15.41 28.11", "Si 2.88 17.77 28.22", "Si -0.96 17.77 28.22", "Si 0.96 -0.35 28.50", "Si 4.82 -0.35 28.52", "Si 0.96 2.01 28.62", "Si 4.82 2.00 28.62", "Si 4.81 9.08 28.94", "Si 0.97 9.07 28.94", "Si 4.81 11.43 29.05", "Si 0.96 11.43 29.05", "Si 4.81 18.50 29.35", "Si 0.96 18.50 29.37", "Si 4.81 20.85 29.41", "Si 0.96 20.85 29.53", "Si 2.89 2.74 29.76", "Si 6.74 2.74 29.77", "Si 2.89 5.10 29.87", "Si 6.74 5.10 29.88", "Si -0.96 12.17 30.19", "Si 2.89 12.17 30.19", "Si 2.89 14.52 30.30", "Si -0.96 14.52 30.30", "Si 0.94 -3.58 30.61", "Si 4.84 -3.58 30.61", "Si 0.96 -1.23 30.69", "Si 4.82 -1.23 30.71", "Si 4.81 5.84 31.02", "Si 0.96 5.83 31.02", "Si 4.81 8.19 31.12", "Si 0.96 8.19 31.13", "Si 4.81 15.26 31.44", "Si 0.96 15.26 31.44", "Si 4.81 17.62 31.54", "Si 0.96 17.61 31.55", "Si 2.87 -0.50 31.84", "Si 6.75 -0.49 31.85", "Si 2.89 1.86 31.95", "Si 6.74 1.86 31.96", "Si 2.89 8.93 32.27", "Si -0.96 8.93 32.27", "Si -0.96 11.28 32.38", "Si 2.89 11.28 32.37", "Si -0.96 18.35 32.69", "Si 2.89 18.35 32.69", "Si -0.98 20.70 32.79", "Si 2.90 20.71 32.80", "Si 4.81 2.60 33.09", "Si 0.96 2.59 33.10", "Si 4.81 4.95 33.20", "Si 0.96 4.95 33.21", "Si 4.81 12.02 33.52", "Si 0.96 12.02 33.52", "Si 4.81 14.38 33.62", "Si 0.96 14.37 33.63", "Si 2.88 -3.73 33.93", "Si 6.74 -3.73 33.96", "Si 2.86 -1.38 34.03", "Si 6.76 -1.38 34.04", "Si 6.74 5.69 34.35", "Si 2.89 5.69 34.35", "Si 2.89 8.04 34.45", "Si 6.74 8.04 34.45", "Si -0.96 15.11 34.77", "Si 2.89 15.11 34.77", "Si -0.96 17.47 34.87", "Si 2.89 17.47 34.88", "Si 4.81 -0.64 35.12", "Si 0.96 -0.64 35.24", "Si 4.81 1.71 35.27", "Si 0.96 1.71 35.29", "Si 4.81 8.78 35.60", "Si 0.96 8.77 35.60", "Si 4.81 11.14 35.70", "Si 0.97 11.13 35.70", "Si 0.96 18.21 36.02", "Si 4.82 18.20 36.02", "Si 0.96 20.56 36.12", "Si 4.82 20.56 36.14", "Si 6.73 2.44 36.42", "Si 2.89 2.44 36.42", "Si 6.73 4.80 36.53", "Si 2.89 4.80 36.53", "Si -0.96 11.87 36.84", "Si 2.89 11.88 36.85", "Si -0.96 14.22 36.95", "Si 2.89 14.24 36.96", "Si 4.81 -3.88 37.27", "Si 4.81 -1.52 37.28", "Si 0.97 -3.87 37.29", "Si 0.96 -1.53 37.45", "Si 0.96 5.52 37.68", "Si 4.81 5.53 37.68", "Si 4.81 7.88 37.78", "Si 0.96 7.88 37.78", "Si 0.95 14.97 38.10", "Si 4.82 14.97 38.10", "Si 0.94 17.34 38.21", "Si 4.83 17.34 38.21", "Si 6.67 -0.79 38.52", "Si 2.95 -0.79 38.52", "Si 6.72 1.56 38.61", "Si 2.90 1.56 38.61", "Si 2.89 8.61 38.92", "Si -0.96 8.61 38.92", "Si -0.96 10.97 39.02", "Si 2.89 10.97 39.02", "Si 2.89 18.04 39.34", "Si -0.96 18.13 39.38", "Si 2.89 20.39 39.46", "Si 0.96 -4.65 39.51", "Si 0.96 2.26 39.75", "Si 4.81 2.29 39.77", "Si 0.96 4.62 39.86", "Si 4.81 4.64 39.86", "Si 0.96 11.70 40.16", "Si 4.81 11.70 40.16", "Si 0.96 14.06 40.27", "Si 4.81 14.06 40.27", "Si 6.68 -3.95 40.63", "Si 2.94 -3.95 40.64", "Si 6.05 -1.65 40.65", "Si 3.58 -1.65 40.65", "Si 2.88 5.36 41.00", "Si 6.74 5.36 41.00", "Si 2.89 7.71 41.10", "Si 6.74 7.71 41.10", "Si -0.96 14.79 41.41", "Si 2.89 14.79 41.41", "Si 2.89 17.15 41.52", "Si -0.96 17.16 41.53", "Si 0.96 1.28 41.91", "Si 4.81 1.42 41.99"]}, "notes_on_the_results": {"doubts": ["Few or none of the search's random starts led straight to this form, so a lower one may well exist.", "In r²SCAN, HSE06 and PBEsol the cleaved cell is spin-polarised."]}, "run_times": ["search for the boundary's low forms, on Tersoff's potential for silicon (in LAMMPS) and the learned potential PET-MAD: 2,023 s on 16 vCPUs (AMD EPYC).", "search for the boundary's low forms, on Kumagai's potential for silicon (in LAMMPS) and the learned potential PET-MAD: 2,074 s on 16 vCPUs (AMD EPYC).", "r²SCAN relaxation of the bulk, in our DFT code (2 atoms): 4 s on 16 vCPUs (AMD EPYC).", "r²SCAN relaxation of one form of the boundary, with single points of it and of the perfect crystal, in our DFT code (202 atoms): 267 s on 16 vCPUs (AMD EPYC).", "r²SCAN relaxation of one form of the boundary, with single points of it and of the perfect crystal, in our DFT code (404 atoms): 23 s on one H100.", "r²SCAN single points of the bicrystal and the perfect crystal, in our DFT code, 2 runs (202 to 404 atoms): 38 to 39 s each on one H100.", "search for the weakest cut, on the learned potential PET-MAD (404 atoms): 380 s on 16 vCPUs (AMD EPYC).", "r²SCAN relaxation and single point of the cleaved cell, in our DFT code, 2 runs (404 atoms): 210 to 460 s each on one H100.", "search for the weakest cut, by annealing on broken bonds and then on the learned potential PET-MAD (404 atoms): 1,859 s on 16 vCPUs (AMD EPYC 9755).", "HSE06 relaxation of the bulk, in our DFT code (2 atoms): 17 s on 16 vCPUs (AMD EPYC).", "HSE06 single points of the bicrystal and the perfect crystal, in our DFT code (404 atoms): 115 s on one H100.", "HSE06 single point of the cleaved cell, in our DFT code (404 atoms): 115 s on one H100.", "PBEsol relaxation of the bulk, in our DFT code (2 atoms): 4 s on 16 vCPUs (AMD EPYC).", "PBEsol single points of the bicrystal and the perfect crystal, in our DFT code (404 atoms): 25 s on one H100.", "PBEsol single point of the cleaved cell, in our DFT code (404 atoms): 45 s on one H100.", "search for the perfect crystal's weakest flat cut, on the learned potential PET-MAD (24 atoms): 46 s on 8 vCPUs (AMD EPYC).", "r²SCAN relaxation and single point of the cleaved cell, in our DFT code (24 atoms): 135 s on 8 vCPUs (AMD EPYC).", "r²SCAN relaxation and single point of the cleaved cell, in our DFT code (68 atoms): 436 s on 16 vCPUs (AMD EPYC)."]}